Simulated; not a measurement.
{"formula": "La3O2F5", "space_group": "Pnma", "property": "elastic stiffness", "method": {"name": "r²SCAN, from the stresses under strains of about 1% with the atoms relaxed, at 0 K", "program": "dft", "known_error": "In our tests of r²SCAN on semiconductors and insulators without moments, the bulk modulus was typically 6% from the measured one (167 crystals), and the shear modulus 4%, mostly too high (57)."}, "notes": ["The constants are the independent ones, in Voigt's notation, with x along a and y in the plane of a and b.", "The first three moduli are a polycrystal's, as Hill's means of Reuss's and Voigt's bounds, and they give the sound speeds and the Debye temperature. The hydrostatic bulk modulus is a single crystal's, in the limit of zero pressure. The minimum conductivity is Cahill's estimate of what vibrations alone would carry in the same solid fully disordered, at high temperature, and isn't the crystal's.", "An elastically stable crystal can still have unstable vibrations.", "The remaining notes are on the crystal's structure and ground state.", "The gap of a halide in r²SCAN is typically 25 to 35% too narrow, by our tests."], "structure": {"cell": {"a": 5.9, "b": 17.924, "c": 5.836}, "sites": [["La", "4c", 0.2454, 0.25, 0.0372], ["La", "8d", 0.2081, 0.5951, 0.9685], ["O", "8d", 0.0128, 0.1664, 0.2843], ["F", "4c", 0.3431, 0.25, 0.6196], ["F", "8d", 0.0619, 0.0086, 0.2384], ["F", "8d", 0.1495, 0.1279, 0.8373]], "relaxed_in": "r²SCAN", "starting_structure": "a guess, made by putting other elements into another crystal's structure, and relaxing or resizing it with learned potentials"}, "values": {"bulk_modulus_GPa": 60.8, "shear_modulus_GPa": 34.6, "young_modulus_GPa": 87.3, "poisson_ratio": 0.26, "elastically_stable": true, "elastic_constants_GPa": {"C11": 94.5, "C12": 20.6, "C13": 48.1, "C22": 116, "C23": 42.4, "C33": 128, "C44": 23.4, "C55": 43.7, "C66": 36.0}, "density_g_per_cm3": 5.85, "hydrostatic_bulk_modulus_GPa": 59.4, "bulk_modulus_bounds_GPa": [59.4, 62.3], "shear_modulus_bounds_GPa": [33.5, 35.8], "universal_anisotropy_index": 0.39, "bulk_over_shear_modulus": 1.76, "young_moduli_along_x_y_z_GPa": [76.2, 101, 94.2], "linear_compressibilities_along_x_y_z_per_TPa": [7.79, 6.21, 2.83], "longitudinal_sound_speed_km_per_s": 4.28, "transverse_sound_speed_km_per_s": 2.43, "mean_sound_speed_km_per_s": 2.7, "debye_temperature_K": 323, "minimum_lattice_thermal_conductivity_W_per_m_K": 0.82}, "ground_state": {"method": "r²SCAN", "program": "dft", "energy_above_hull_meV_per_atom": 18, "magnetic_order": "none"}, "run_times": {"this_property": ["r²SCAN relaxation in a fixed cell for the elastic constants, 7 runs (40 atoms, 32 k-points): from 34 s (3 steps) to 83 s (5 steps) on 16 vCPUs (Intel Xeon), summing to 7.5 min."]}}